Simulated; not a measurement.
{"property": "segregation of a dopant, solute or vacancy to a planar fault", "host": "HfN", "host_structure": "rock-salt", "fault": "coherent twin boundary through the cations on (1 1 1)", "guest": "F on a site of N", "series": ["Guests on sites of N at the coherent twin boundary through the cations on (1 1 1) in rock-salt HfN"], "definition": "A segregation energy is that of the cell with the guest at a site, less that with it at the reference, 9.2 Å from the fault's middle. A negative one means that the fault binds the guest. The crystal is mirrored across the boundary.", "method": "r²SCAN, with plane waves and PAW, in a fixed periodic cell of 252 sites, in which the faults lie 18 Å apart and the guest 9.6 Å from its images. The learned potential PET-MAD, which knows no charge, relaxed 12 starts, with the guest or its neighbours pushed off each site. r²SCAN relaxed every atom, from each ideal site, keeping each start's symmetry. The plane waves faded out smoothly about a cutoff of 570 eV, with Gaussian smearing of 0.2 eV, and energies are taken to zero width. It was relaxed on 3×3×1 k-points, and its energy is on 8×8×2. The DFT code's search for lower electronic states ran on each final structure, on the coarser mesh, and included magnetic ones. PBEsol and RPBE repeated the main sites as single points on r²SCAN's structures, at 510 and 510 eV. The structures were scaled by 0.995 for PBEsol and 1.011 for RPBE, which brings the pure host to that functional's own volume. There is no spin–orbit coupling, and no vibration or temperature. Neighbours are listed out to 2.76 Å, or to 1.22 times the nearest one's distance if that is more.", "known_errors": "These segregation energies haven't been checked against measurements. Wider or longer cells, or denser k-meshes, moved the energies of ten substitutional solutes in nonmagnetic elemental metals by 0.005 eV (5%) on average, and at most by 0.02. Larger cells weren't tried in compounds. A search with three times the starts and no symmetry changed one of 13 cases drawn at random, none of them an interstitial, by over 0.01 eV. That was Ni in TiN, by 0.06, which can leave its site in several directions. A metal's expansion is an estimate, corrected by the finer mesh's stress and a guessed stiffness, and can differ by 0.05 Å from its relaxed structure's.", "doubts": ["Some of these results are doubtful; see the notes after them."], "segregation_energy_on_the_site_nearest_the_fault's_middle_eV": {"r2SCAN": 0.031, "PBEsol": -0.047, "RPBE": -0.004}, "agreement": "The methods disagree on the sign. They span 0.078, or 285% of their mean size.", "lowest_site_near_the_fault": {"height_ang": -3.94, "segregation_energy_eV": {"r2SCAN": -0.007, "PBEsol": 0.003, "RPBE": -0.015}}, "sites": [{"height_ang": -1.39, "segregation_energy_eV": {"r2SCAN": 0.031, "PBEsol": -0.047, "RPBE": -0.004}, "r2SCAN": {"without_the_guest": {"neighbours_ang": "3 Hf at 2.235, 3 Hf at 2.313", "bader_charge_e": -1.96}, "neighbours_ang": "3 Hf at 2.361, 3 Hf at 2.515, 1 N at 2.819", "move_off_the_site_ang": 0.12, "bader_charge_e": -0.93, "segregation_on_the_coarser_mesh_eV": -0.064}}, {"height_ang": -3.94, "segregation_energy_eV": {"r2SCAN": -0.007, "PBEsol": 0.003, "RPBE": -0.015}, "r2SCAN": {"without_the_guest": {"neighbours_ang": "3 Hf at 2.255, 3 Hf at 2.279", "bader_charge_e": -2.02}, "neighbours_ang": "3 Hf at 2.420, 3 Hf at 2.498", "move_off_the_site_ang": 0.05, "segregation_on_the_coarser_mesh_eV": -0.103}}, {"height_ang": -6.58, "segregation_energy_eV": {"r2SCAN": 0.203}, "r2SCAN": {"without_the_guest": {"neighbours_ang": "6 Hf at 2.258", "bader_charge_e": -2.03}, "neighbours_ang": "3 Hf at 2.414, 3 Hf at 2.484", "move_off_the_site_ang": 0.07, "bader_charge_e": -0.95, "segregation_on_the_coarser_mesh_eV": 0.095}}, {"height_ang": -9.18, "role": "the reference", "stands_at_eV": 0.0, "r2SCAN": {"without_the_guest": {"neighbours_ang": "6 Hf at 2.265", "bader_charge_e": -2.02}, "neighbours_ang": "6 Hf at 2.456", "move_off_the_site_ang": 0.0, "bader_charge_e": -0.94}}], "change_in_the_fault's_energy_for_each_percent_of_those_sites_mJ_per_m2": {"about": "It's an estimate for dilute guests spread at random, with no segregation. One part sums the energies on the 4 atomic planes of N nearest the fault, and is uncertain by about 14.7, from the reference alone. The other is from the fault's own stress, as each per cent changes the lattice by +0.065%, taken as alike along all axes.", "r2SCAN": 4.9, "its_parts": {"from_the_sites": 0.9, "from_the_lattice": 4.0}}, "relaxation_volume_at_the_reference_from_the_cell's_pressure_r2SCAN_ang3": 4.6, "clean_fault_r2SCAN": {"energy_mJ_per_m2": -98.4, "expansion_along_the_normal_ang": 0.09, "volume_for_each_site_ang3": 11.64}, "perfect_crystal_r2SCAN": {"space_group": "Fm-3m (225)", "unstrained_cell_to_which_the_indices_refer": {"a_ang": 4.526, "b_ang": 4.526, "c_ang": 4.526, "alpha": 90.0, "beta": 90.0, "gamma": 90.0}, "bulk_modulus_at_fixed_shape_and_sites_GPa": 282}, "structures_r2SCAN": {"about": "The atoms are those nearest the guest, in Å from it, with z along the fault's normal.", "cell_ang": [[9.6, 0.0, 0.0], [-4.8, 8.314, 0.0], [0.0, 0.0, 36.737]], "at_a_height_of_-1.39_ang": ["F 0.000 0.000 0.000", "Hf 1.730 -0.999 -1.258", "Hf 0.000 1.998 -1.258", "Hf -1.730 -0.999 -1.258", "Hf 1.683 0.972 1.597", "Hf 0.000 -1.943 1.597", "Hf -1.683 0.972 1.597", "N 0.000 0.000 2.819", "N 1.588 0.917 -2.415", "N 0.000 -1.833 -2.415", "N -1.588 0.917 -2.415", "N 1.588 2.739 0.140", "N -1.578 -2.745 0.140", "N 3.166 0.006 0.140", "N 1.578 -2.745 0.140", "N -3.166 0.006 0.140", "N -1.588 2.739 0.140", "Hf 0.000 0.000 -3.753", "Hf 3.192 1.843 -1.144", "Hf 0.000 -3.685 -1.144", "Hf -3.192 1.843 -1.144", "Hf 3.195 -1.845 1.515", "Hf 0.000 3.689 1.515", "Hf -3.195 -1.845 1.515"], "at_the_reference": ["F 0.000 0.000 0.000", "Hf 1.731 1.000 1.427", "Hf 0.000 -1.999 1.427", "Hf 1.731 -1.000 -1.427", "Hf -1.731 1.000 1.427", "Hf 0.000 1.999 -1.427", "Hf -1.731 -1.000 -1.427", "N 1.570 2.719 0.000", "N -1.570 -2.719 0.000", "N 3.140 0.000 0.000", "N 1.570 -2.719 0.000", "N -3.140 0.000 0.000", "N -1.570 2.719 0.000", "N 1.586 0.916 -2.574", "N 1.586 -0.916 2.574", "N 0.000 -1.831 -2.574", "N 0.000 1.831 2.574", "N -1.586 0.916 -2.574", "N -1.586 -0.916 2.574", "Hf 0.000 0.000 3.919", "Hf 0.000 0.000 -3.919", "Hf 3.211 1.854 -1.317", "Hf 0.000 -3.708 -1.317", "Hf -3.211 1.854 -1.317", "Hf 3.211 -1.854 1.317", "Hf 0.000 3.708 1.317", "Hf -3.211 -1.854 1.317"]}, "notes_on_the_results": {"doubts": ["The two farthest sites differ by 0.203 eV, or 655% of the largest energy near the fault, so the reference is that uncertain."]}, "run_times": ["r²SCAN relaxation of the perfect crystal, in the DFT code (2 atoms): 21 s on 8 vCPUs (AMD EPYC).", "a search of a boundary's structures on the learned potential PET-MAD (28 atoms): 53 s on 16 vCPUs (AMD EPYC).", "r²SCAN relaxation of a fault, with single points of it and of the perfect crystal, in the DFT code (28 atoms): 845 s on 16 vCPUs (AMD EPYC).", "a search of a guest's sites and forms on the learned potential PET-MAD (252 atoms): 91 s on 16 vCPUs (AMD EPYC).", "r²SCAN runs of the wide cell without a guest, in the DFT code, 2 runs (252 atoms): 203 to 1,404 s each on 16 vCPUs (AMD EPYC).", "r²SCAN relaxation and single point of a guest at one site, in the DFT code, 4 runs (252 atoms): 2,617 to 9,958 s each on 32 vCPUs (AMD EPYC, Intel Xeon).", "PBEsol search for the perfect crystal's volume, in the DFT code (2 atoms): 9 s on 8 vCPUs (AMD EPYC).", "PBEsol single points on r²SCAN's structures, in the DFT code, 3 runs (252 atoms): 41 to 82 s each on one H100.", "RPBE search for the perfect crystal's volume, in the DFT code (2 atoms): 13 s on 8 vCPUs (AMD EPYC).", "RPBE single points on r²SCAN's structures, in the DFT code (252 atoms): 2,678 s on 16 vCPUs (AMD EPYC 9755).", "RPBE single points on r²SCAN's structures, in the DFT code, 2 runs (252 atoms): 79 to 81 s each on one H100."]}